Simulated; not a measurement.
{"property": "ideal shear strength", "host": "C", "host_structure": "diamond-cubic", "load": "shear on (1 1 1) along [1 1 -2]", "hydrostatic_pressure_GPa": 8, "series": ["The ideal strength of diamond-cubic C in shear on (1 1 1) along [1 1 -2], by pressure"], "definition": "The crystal's (1 1 1) planes, whose normal is z, are sheared evenly towards [1 1 -2], which is x, with its atoms and the other five stresses relaxed. The pressure, which is negative in tension, is applied first and kept. Strains are from that state, and stresses are beyond it. The ideal strength is the first peak of the true stress against the engineering strain, along a path that keeps the cell's periodicity and the symmetry that the load leaves. It is an upper bound for a crystal with no defects, and real ones usually fail far below it.", "method": "r²SCAN, PBEsol and RPBE each relaxed the crystal and followed its own path, in VASP 6.6.1 (a patched build), in a cell of 2 atoms with 21,952 k-points and Gaussian smearing of 0.1 eV. All values are from plane waves to 600 eV and the PAW dataset C_GW_new. Stresses were corrected for the basis's Pulay stress. An optimiser of ours relaxed whatever the load's symmetry leaves free, until what was left should change the stress by about 1% or 0.02 GPa, though a point, even the peak, can be some 6% high where the crystal is about to give way. The highest point was then nudged, within that symmetry, and relaxed again more tightly. A fall of under 2% or 0.03 GPa isn't counted as a peak. The peak is the highest calculated point, so its strain can be off by half a step, and its stress can be about 2% low. HSE06 is a single point at r²SCAN's peak, on 512 k-points. Its stress is the slope of its energy along that path, with r²SCAN's change to the finer mesh added, so it only estimates its own peak. The runs had no spin, and at the highest stress a start from parallel moments found no lower state. r²SCAN's path was tested near its highest stress, and further back if it was unstable there. The test took the phonons by finite displacements (Phonopy), at the 16 wavevectors of a supercell of 32 atoms with 216 k-points, and long waves in every direction from the elastic constants under that stress. It misses instabilities at other wavevectors, and any that has healed by that strain. Wavevectors are in the conventional cell's reciprocal vectors. Gaps are those on the k-mesh. There is no spin–orbit coupling, zero-point motion or temperature.", "known_errors": "Values of this sort haven't been checked against measurements. In a sample of cases, a finer k-mesh with less smearing moved most peaks by under 1%, but several metals' by up to 7%. Where a curve pauses, the mesh can also decide whether that pause counts as the first peak, and so change the value severalfold. Single points in a second code, our DFT code, on the same structures gave most peak stresses within 2%, and all over 1 GPa within 6%. Where PBEsol's peak was estimated in the same way as HSE06's, as a test, it missed that functional's own by 1% at the median, but by over 10% in a few cases.", "peak_stress_GPa": {"r2SCAN": 101.2, "PBEsol": 94.7, "RPBE": 92.9, "HSE06": 112.1}, "agreement": "The methods span 19.2 GPa, or 19% of their mean size.", "strain_at_the_peak_percent": {"r2SCAN": 33.2, "PBEsol": 31.5, "RPBE": 32.5}, "how_the_path_ends": {"r2SCAN, PBEsol and RPBE": "The stress passes through a smooth peak."}, "earlier_instability": "In r²SCAN no tested phonon or long wave is clearly unstable at a strain of 28.0%, where the stress is 97% of its highest.", "unstrained_crystal": {"space_group": "Fd-3m (227)", "conventional_cell_to_which_the_indices_refer": {"r2SCAN": {"a_ang": 3.538}, "PBEsol": {"a_ang": 3.534}, "RPBE": {"a_ang": 3.566}}, "structure_r2SCAN": {"cell_ang": [[-0.722, 1.251, 2.043], [-0.722, -1.251, 2.043], [1.445, 0.0, 2.043]], "atoms_ang": ["C 0.000 0.000 0.000", "C 0.000 0.000 1.532"]}}, "path_r2SCAN": {"columns": ["strain_percent", "stress_GPa", "enthalpy_meV_per_atom", "volume_change_percent", "strain_along_z_percent", "the_C–C_bond_that_stretches_most_ang", "gap_eV"], "rows": ["0.0 | 0.0 | 0.0 | 0.0 | 0.0 | 1.532 | 4.4", "1.4 | 7.44 | 1.8 | 0.0 | 0.0 | 1.537 | 4.11", "3.5 | 18.3 | 11.2 | 0.0 | 0.1 | 1.546 | 3.66", "7.0 | 35.2 | 43.8 | 0.1 | 0.2 | 1.559 | 2.88", "10.5 | 50.5 | 96.1 | 0.2 | 0.4 | 1.573 | 2.09", "14.0 | 64.2 | 166.2 | 0.4 | 0.7 | 1.586 | 1.26", "17.5 | 76.1 | 252.1 | 0.6 | 1.1 | 1.6 | 0.44", "21.0 | 85.7 | 351.2 | 1.0 | 1.5 | 1.615 | 0.0", "24.5 | 92.8 | 460.8 | 1.1 | 1.9 | 1.63 | 0.0", "28.0 | 97.7 | 577.5 | 1.4 | 2.4 | 1.643 | 0.0", "31.5 | 100.9 | 698.8 | 1.7 | 2.9 | 1.658 | 0.0", "32.6 | 101.1 | 735.6 | 1.9 | 3.0 | 1.674 | 0.0", "33.2 | 101.2 | 757.7 | 2.0 | 3.0 | 1.682 | 0.0", "34.1 | 99.2 | 782.7 | 2.3 | 3.0 | 1.711 | 0.0"]}, "tests_of_stability_r2SCAN": {"columns": ["strain_percent", "lowest_phonon", "stiffness_of_the_softest_long_wave_GPa"], "rows": ["28.0 | 16.38 THz at q = (0, 0.5, -0.5) | 110.8"]}, "path_PBEsol_strain_percent_and_stress_GPa": "0.0 0.0; 1.4 7.02; 3.5 17.2; 7.0 33.3; 10.5 47.8; 14.0 60.8; 17.5 72.1; 21.0 80.9; 24.5 87.1; 28.0 91.6; 31.5 94.7; 35.0 91.5", "path_RPBE_strain_percent_and_stress_GPa": "0.0 0.0; 1.4 6.86; 3.5 16.8; 7.0 32.4; 10.5 46.6; 14.0 59.2; 17.5 70.2; 21.0 79.1; 24.5 85.4; 28.0 89.8; 31.5 92.7; 32.5 92.9; 33.2 92.8; 34.1 90.2", "at_the_highest_stress_r2SCAN": {"space_group": "C2/m (12)", "stresses_xx_yy_zz_yz_xz_xy_GPa_tension_positive": [-0.16, 0.07, 0.2, 0.0, 101.2, 0.0], "bonds_in_the_cell_with_their_lengths_unstrained_and_here_ang": ["1 C–C: 1.53 to 1.68", "1 C–C: 1.53 to 1.63", "2 C–C: 1.53 to 1.48"], "structure": {"cell_ang": [[-0.027, 1.266, 2.105], [-0.027, -1.266, 2.105], [2.092, 0.0, 2.105]], "atoms_ang": ["C 0.002 0.000 0.015", "C 0.507 0.000 1.564"]}}, "gaps_there_on_HSE06's_mesh_eV": {"HSE06": 0.0, "r2SCAN": 0.0}, "run_times": ["r²SCAN relaxation of the crystal, in VASP, 2 runs (2 atoms): 53 to 60 s each on 16 vCPUs (AMD EPYC).", "r²SCAN relaxations along the path, in VASP, 3 runs (2 atoms): 724 to 1,521 s each on 16 vCPUs (AMD EPYC, Intel Xeon).", "r²SCAN single point at the peak, and a trial of moments, in VASP (2 atoms): 508 s on 16 vCPUs (AMD EPYC).", "HSE06 single point at the peak, in VASP (2 atoms): 296 s on 32 vCPUs (AMD EPYC).", "r²SCAN single point at the peak, in VASP (2 atoms): 14 s on 16 vCPUs (AMD EPYC).", "r²SCAN phonons and stiffness of the unstrained crystal, in VASP (32 atoms): 606 s on 32 vCPUs (AMD EPYC).", "r²SCAN phonons and stiffness of the strained crystal, in VASP (32 atoms): 1,084 s on 32 vCPUs (AMD EPYC).", "PBEsol relaxation of the crystal, in VASP (2 atoms): 32 s on 16 vCPUs (AMD EPYC).", "PBEsol relaxations along the path, in VASP, 4 runs (2 atoms): 801 to 1,378 s each on 16 vCPUs (AMD EPYC).", "RPBE relaxation of the crystal, in VASP (2 atoms): 15 s on 16 vCPUs (AMD EPYC).", "RPBE relaxations along the path, in VASP, 2 runs (2 atoms): 699 to 1,335 s each on 16 vCPUs (AMD EPYC)."]}